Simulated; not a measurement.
{"property": "local vibrational modes of a defect", "host": "monoclinic HfO₂", "formula": "HfO2", "defect": "a vacancy of O paired with an interstitial H", "symbol": "v_O–H_i", "charge": "-1", "space_group_of_the_host": "P2_1/c", "series": ["Local modes of an interstitial H paired with another defect, in monoclinic HfO₂", "Local modes of v_O–H_i in monoclinic HfO₂, by charge", "Local modes of v_O–H_i(-1) across hosts"], "method": "Every value is calculated by DFT, and not measured, in the plane-wave PAW program VASP 6.6.1, and is in the meta-GGA r²SCAN unless it's under another method's name. The cell has 96 sites, on the lattice of r²SCAN in our DFT code, with one mean-value k-point, a cutoff of 500 eV and the PAW files H_GW, Hf_sv_GW and O_GW_new. Its charge has a uniform background, and its forces no correction for that. Each run began with a rough one in PBEsol, from neutral atoms, whose mismatch in charge can set off a BRMIX warning there. The form and spin that it starts from were the lowest at this charge in HSE06, in a search of many sites, shapes and spins in our DFT code, on an earlier build, in which this charge is stable for some Fermi levels. That leaves out states whose carrier spreads into the host's bands. Such a search misses a lower form in about 4% of cases. r²SCAN relaxed that start, and moved the light atom (H#1) by ±0.02 Å along three axes. The other force constants began as the perfect supercell's in r²SCAN, with guessed springs for new bonds. Those that a local mode needs were then calculated, by further moves along it, until at least 95% of it lay along calculated moves. That analysis is by our own code. To compare methods, the screened hybrid HSE06 and the GGAs PBEsol and RPBE were each set to relax the defect in that cell, and to move it there along the highest of those modes, up to three (only the highest of a degenerate set), allowing for a small change in their shape. All keep that one lattice. Each method's own would change its values. There is no dispersion term, spin–orbit coupling, temperature or zero-point expansion of the lattice.", "lab_check": "For modes of H, r²SCAN passed a check against 43 measured lines, mostly stretches, in Si, Ge, III–V and II–VI compounds and oxides. Taking the anharmonic fundamental where one is given, it was 3.3% off on average and 12% at worst, and its changes between defects in one host were 15% off, with the right sign in all 61 that were over 3%. Ten of those stretches have only a harmonic value, which was 5% too high on average. With the same anharmonic shifts, HSE06 was about 4% off (mostly too high), PBEsol 6% (mostly too low) and RPBE 3%. Over both H and heavier atoms, 45 isotope shifts were 4.6% off. Most of the measured lines were read in abstracts, reviews and tables, and no mode in a gap of the host's bands was among them.", "known_error": "In 95 defects in oxides, nitrides and other crystals with wide gaps, a cell of about twice this size changed local modes by 0.5% on average and 2.6% at most, but for one that relaxed otherwise. A 2×2×2 k-mesh changed those of about 120 defects by 0.2% on average and 3% at most. Harder PAW files at 950 eV changed 115 defects' modes by 0.5% on average and 7% at most. Moving every atom changed three defects' by at most 0.2%. A mode near a band's edge can count as local in one cell and not in another, and one can be missed if it's weakly localised, above all in a gap, or if it lies mostly on a displaced neighbour. Under 1,000 cm⁻¹ HSE06's values, which come from its forces, are now and then rough. ", "definitions": "A local mode here lies outside the perfect crystal's phonon bands (over 1% above their top, or in a gap and 2.5% clear of them), and has at least 30% of its kinetic energy on the light atoms and their neighbours. The defect's other atoms may have modes of their own, which are given apart, and only where they were calculated and lie over 2% above the bands. The point group is that of the atoms within about 3 Å of the defect, to 0.05 Å. Modes that it makes degenerate are given as one, at their mean, since the cell's shape and its k-points can split them, and can lower the point group too. Wavenumbers are harmonic unless they're called anharmonic, and are for each element's commonest isotope. Whether a mode shows in infrared absorption or Raman scattering isn't calculated. A light atom's force constants and own wavenumbers are with every other atom held, along its three principal axes, and aren't lines of a spectrum. Its quartiles are those of the wavenumbers among which its kinetic energy along that axis is shared once all atoms move. Inside the host's bands these are rough, since they rest mostly on the perfect crystal's force constants, and are no sharp lines. A small v is a vacancy.", "structure_in_r²SCAN": {"shape": "One H lies between the sites, with 2 Hf at 1.97 to 2.11 Å and 2 O at 2.22 to 2.35 Å. A 4-fold site of O is empty, 1.48 Å from the H.", "point_group": "C1", "atoms_Å": {"H#1": "0.000 0.000 0.000", "Hf#2": "-0.266 -0.374 1.914", "Hf#3": "-1.897 0.022 -0.929", "O#4": "-1.510 -1.567 0.434", "O#5": "-0.390 1.165 -2.005", "O#6": "1.536 -1.165 -1.412", "Hf#7": "0.224 -2.481 -0.549"}, "largest_force_left_eV/Å": 0.006}, "electrons_in_r²SCAN": {"net_spin_μB": 0, "least_gap_within_one_spin_at_the_k_point_eV": 1.74, "energies_of_other_net_spins_above_it_unrelaxed_eV": {"2 μB": 1.23}}, "top_of_the_host's_phonon_bands_in_r²SCAN": "820 cm⁻¹, from the force constants of a perfect cell of 144 sites. Those lack the long-range field of the longest longitudinal optical waves, which may lie higher, or in a gap. Without that field a gap among the optical bands can also close, and a mode in it then isn't listed.", "local_modes": [{"r²SCAN_wavenumber_cm⁻¹": 1485, "degeneracy": 1, "lies": "81% above the host's phonon bands", "shares_of_its_kinetic_energy": {"H#1": 0.99}, "moves_for_a_longest_of_1": {"H#1": "0.40 0.33 -0.85"}, "changes_of_bonds_with_those_moves": {"H#1–Hf#2": 0.95, "H#1–O#4": 0.69, "H#1–O#5": -0.84, "H#1–O#6": -0.61, "H#1–Hf#7": 0.11}, "isotopes_in_r²SCAN": [{"change": "D in place of H at H#1", "wavenumber_cm⁻¹": 1059, "shift_cm⁻¹": -426.6, "ratio_of_H's_to_D's": 1.403}], "by_method_cm⁻¹": {"r²SCAN": 1485, "HSE06": 1470, "PBEsol": 1417, "RPBE": 1469}, "methods'_range_as_%_of_their_mean": 4.7}, {"r²SCAN_wavenumber_cm⁻¹": 1138, "degeneracy": 1, "lies": "39% above the host's phonon bands", "shares_of_its_kinetic_energy": {"H#1": 0.94, "O#4": 0.04}, "moves_for_a_longest_of_1": {"H#1": "0.89 0.09 0.46"}, "changes_of_bonds_with_those_moves": {"H#1–Hf#2": -0.31, "H#1–Hf#3": 1.0, "H#1–O#4": 0.62, "H#1–O#5": 0.5, "H#1–O#6": -0.26, "H#1–Hf#7": 0.11}, "isotopes_in_r²SCAN": [{"change": "D in place of H at H#1", "wavenumber_cm⁻¹": 845, "shift_cm⁻¹": -293.1, "ratio_of_H's_to_D's": 1.347}, {"change": "¹⁸O in place of ¹⁶O at O#4", "wavenumber_cm⁻¹": 1136, "shift_cm⁻¹": -2.2}], "by_method_cm⁻¹": {"r²SCAN": 1138, "HSE06": 1155, "PBEsol": 1144, "RPBE": 1142}, "methods'_range_as_%_of_their_mean": 1.5}, {"r²SCAN_wavenumber_cm⁻¹": 837, "degeneracy": 1, "lies": "2% above the host's phonon bands, but so near them that the longest longitudinal optical waves, which the cell lacks, may reach it", "shares_of_its_kinetic_energy": {"H#1": 0.69, "O#4": 0.16, "O#6": 0.07}, "moves_for_a_longest_of_1": {"H#1": "-0.31 0.92 0.24", "O#4": "-0.08 -0.07 0.06", "O#6": "0.07 0.02 -0.03"}, "changes_of_bonds_with_those_moves": {"H#1–Hf#2": -0.1, "H#1–Hf#3": -0.19, "H#1–O#4": 0.51, "H#1–O#5": -0.32, "H#1–O#6": 0.84, "H#1–Hf#7": 0.97}, "isotopes_in_r²SCAN": [{"change": "D in place of H at H#1", "no_value": "It then mixes with other modes, or no longer counts as local."}, {"change": "¹⁸O in place of ¹⁶O at O#4", "wavenumber_cm⁻¹": 830, "shift_cm⁻¹": -6.8}], "by_method_cm⁻¹": {"r²SCAN": 837, "HSE06": 865, "PBEsol": 781, "RPBE": 810}, "methods'_range_as_%_of_their_mean": 10.3}], "light_atoms_in_r²SCAN": [{"atom": "H#1", "neighbours_Å": {"Hf#2": 1.968, "Hf#3": 2.112, "O#4": 2.22, "O#5": 2.352, "O#6": 2.39, "Hf#7": 2.551}, "principal_axes": [{"axis": "-0.40 -0.33 0.85", "force_constant_eV/Å²": 8.08, "own_wavenumber_cm⁻¹": 1477, "quartiles_cm⁻¹": [1490, 1490, 1490]}, {"axis": "-0.89 -0.06 -0.45", "force_constant_eV/Å²": 4.58, "own_wavenumber_cm⁻¹": 1112, "quartiles_cm⁻¹": [1140, 1140, 1140]}, {"axis": "-0.20 0.94 0.27", "force_constant_eV/Å²": 2.16, "own_wavenumber_cm⁻¹": 764, "quartiles_cm⁻¹": [740, 840, 840]}], "harmonic_zero_point_energy_saved_by_D_meV": 60}], "bonds_by_method_Å": {"H#1–Hf#2": {"r²SCAN": 1.968, "HSE06": 1.978, "PBEsol": 1.994, "RPBE": 1.975}}, "host_crystal": {"primitive_cell_Å": ["5.1136 0.0000 -0.0068", "0.0000 5.1816 0.0000", "-0.8647 0.0000 5.2237"], "supercell_matrices": {"96 sites": [[0, 0, -2], [2, 0, 1], [-1, -2, 0]]}}, "run_times": ["r²SCAN relaxation, force constants and local modes, in VASP, in the small cell (96 atoms): 3,089 s on 16 vCPUs (AMD EPYC).", "HSE06 relaxation and displacements, in VASP, in the small cell (96 atoms): 3,989 s on 32 vCPUs (Intel Xeon).", "PBEsol relaxation and displacements, in VASP, in the small cell (96 atoms): 922 s on 16 vCPUs (AMD EPYC).", "RPBE relaxation and displacements, in VASP, in the small cell (96 atoms): 908 s on 16 vCPUs (Intel Xeon).", "r²SCAN single point at another spin, in VASP, in the small cell (96 atoms): 220 s on 32 vCPUs (AMD EPYC)."]}